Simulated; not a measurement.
{"reaction": "WH2Cp2 + SiCl2 → WH(SiHCl2)Cp2", "what": "Insertion in the gas: SiCl2 inserts into the W–H bond.", "abbreviations": {"Cp": "cyclopentadienyl, C5H5"}, "about": "One reaction of two uncharged molecules in the gas. The first is a precursor for atomic layer or chemical vapour deposition, a fragment of one or the product of its earlier exchanges, and the other a co-reactant, etchant, by-product or radical that it may meet. Such reactions run where doses overlap, and are only analogues of those on a surface. The reaction was listed by rule, so the same pair may react faster in another way, and its molecules may never have been made. Each is taken as a monomer, though some, such as BH3 and many of Al's, dimerise. Formulas show which atoms are joined, and no multiple bonds.", "method": {"program": "PySCF 2.15.1, in Gaussian basis sets with density fitting. Elements beyond Kr have scalar-relativistic core potentials, and lighter ones no relativity.", "search": "The learned potential OrbMol-v2 searched each molecule's shapes, conformers and spins. It sought the path from random guesses with the bonds half made, and by drawing the free molecules together, and followed each saddle down on both sides. Isomers of one complex are taken to interconvert freely.", "structures": "The lowest few forms of each molecule and the lowest path's saddles were relaxed in ωB97X-D3(BJ), in def2-TZVP with def2-SVP on C and H. So were that path's intermediates, and the reactants' complex and the deepest one where the potential binds them by over 34 kJ/mol, in one whole spin. That functional also gave the harmonic vibrations (by finite differences), the dipoles, the Mayer bond orders and the Hirshfeld charges, whose free atoms are spherical, spin-restricted Hartree–Fock ones.", "energies": "Single points on those structures in def2-TZVPD, with no counterpoise correction. ωB97M-V is the main method, and each molecule has the spin that is lowest in it. Open shells are unrestricted, and so is a singlet saddle, pair's complex or molecule with a partly filled d shell, where ωB97X-D3(BJ) finds that lower. Those states were tested for stability only in that functional, from which the others start. The d⁰ molecules of Cr, Ru and Os were tested too, unless a doubt says otherwise, but are taken as open shells only where all four functionals prefer that by 8 kJ/mol or more, since exact exchange favours it. Other singlet molecules are restricted and untested. r²SCAN has no exact exchange, and usually puts barriers too low. Spin–orbit coupling is left out, but for the levels of free O, OH and halogen atoms, which are from separate first-order PBE0 runs in our DFT code.", "thermal_terms": "Ideal gases at 1 bar, of rigid rotors with unscaled harmonic vibrations, each in one conformer. The entropy of modes under about 100 cm⁻¹ is damped by Grimme's formula. All the methods share these terms.", "rates": "Transition-state theory from the free reactants over each saddle, with Eckart's tunnelling. That is in series with their meeting, as hard spheres 5 Å across, and with the products' parting, by detailed balance with such a meeting (or for a single product, with its falling apart at kT/h). They're forward rates, in the limit of high pressure, with any complex in a steady state. An error of 10 kJ/mol changes one eightfold at 300 °C. The shared entropies' error can be tenfold too, and isn't in the spread."}, "known_errors": ["Against measurements on small molecules, ωB97M-V missed three of our five marks. Its reaction enthalpies are off by 7 kJ/mol on average (8%) in 27 cases with no transition metal, which passed, and by 20 (24%) in 14 with one, which missed. Its 16 rates of abstraction are off threefold on average, which passed. Its 12 other rates are off twentyfold, and their changes between like cases by 106%, which missed. The worst are its only two of transition metals: Ti(NMe2)4 with NH3 is ten million times too slow, for no known reason, and Fe(CO)4 with H2, which changes spin, 20,000 times too fast. Its 20 activation energies are off by 7 kJ/mol (42%), which missed. In that order CCSD(T), which lacks that Ti case, is off by 6%, 16%, elevenfold, eightfold and 21%. Four more cases have no calculated rate. Nearly all the rates are of silanes and germanes, and none is of Mo, W, Ru, Rh or Ir, nor of an exchange between centres, a silylation, an addition to an oxo or a transfer of O.", "In 47 random cases with a rate, most of them small, a separate search from other random starts gave one over ten times higher in 1 (2%), by 300,000 times, and over ten times lower in 2.", "DFT refines only the potential's lowest saddle for a stage, unless that fails. "], "molecules": {"WH2Cp2": {"spin": "singlet", "reacting_bonds": ["W–H 1.70 Å, order 0.90"], "charges_e": ["W +0.17"], "dipole_D": 1.55, "symmetry_number": 2}, "SiCl2": {"spin": "singlet", "dipole_D": 0.89, "symmetry_number": 2}, "WH(SiHCl2)Cp2": {"spin": "singlet", "reacting_bonds": ["W–Si 2.47 Å, order 0.95", "Si–H 1.49 Å, order 0.95"], "charges_e": ["W +0.15", "Si +0.17"], "dipole_D": 6.13, "symmetry_number": 1}}, "the_parted_bond_in_the_product": "W–H 3.41 Å, order 0.00", "reaction_enthalpy_at_298_K_kJ_mol": {"ωB97M-V": -205.6, "PW6B95-D3(BJ)": -214.5, "PBE0-D3(BJ)": -223.4, "r²SCAN-D4": -214.3, "range": "17.8 kJ/mol, 8% of their mean size", "signs": "agree"}, "of_which_zero_point_kJ_mol": 8.6, "reaction_entropy_at_298_K_J_mol_K": -173.1, "ωB97M-V_reaction_free_energy_at_1_bar_kJ_mol": {"100 °C": -140.3, "200 °C": -122.1, "300 °C": -103.9, "400 °C": -85.8}, "paths": [{"whole_spin": "singlet", "tries": 208, "path": "The lowest found. A lower one may exist.", "stages": [{"saddle_between": "the reactants' complex and the product, by descents on the potential, whose saddle is like this one", "imaginary_mode_cm-1": "503i", "enthalpy_over_the_free_reactants_at_298_K_kJ_mol": {"ωB97M-V": 41.3, "PW6B95-D3(BJ)": 17.2, "PBE0-D3(BJ)": 11.0, "r²SCAN-D4": 13.6, "range": "30.3 kJ/mol, 146% of their mean size", "signs": "agree"}, "of_which_zero_point_kJ_mol": 4.1, "entropy_at_298_K_J_mol_K": -172.0, "parting": ["W–H 2.15 Å, order 0.20"], "forming": ["W–Si 2.66 Å, order 0.65", "Si–H 1.55 Å, order 0.73"], "charge_on_the_first_reactants_atoms_e": 0.38, "structure_Å": "W 0.00 0.00 0.00; C 1.90 0.37 -1.13; H 2.89 0.46 -0.67; C 1.04 1.46 -1.50; H 1.20 2.51 -1.27; C -0.08 0.93 -2.17; H -0.92 1.50 -2.56; C 0.03 -0.49 -2.23; H -0.66 -1.16 -2.74; C 1.29 -0.83 -1.63; H 1.72 -1.82 -1.60; C 1.21 -0.79 1.72; H 2.24 -0.51 1.90; C 0.05 -0.21 2.33; H 0.04 0.65 3.00; C -1.09 -0.95 1.93; H -2.11 -0.68 2.20; C -0.69 -1.97 1.04; H -1.35 -2.71 0.58; C 0.74 -1.90 0.92; H 1.37 -2.62 0.41; H 0.28 1.49 0.72; H -2.15 -0.06 0.09; Cl -3.73 1.21 -1.59; Si -2.21 1.48 -0.14; Cl -3.23 1.87 1.67"}], "lowest_complexes_found": [{"what": "the reactants' complex", "enthalpy_over_the_free_reactants_at_298_K_kJ_mol": {"ωB97M-V": -65.9, "PW6B95-D3(BJ)": -77.1, "PBE0-D3(BJ)": -81.5, "r²SCAN-D4": -71.8, "range": "15.6 kJ/mol, 21% of their mean size", "signs": "agree"}, "entropy_at_298_K_J_mol_K": -164.6, "parting": ["W–H 1.73 Å, order 0.64"], "forming": ["W–Si 3.03 Å, order 0.45", "Si–H 1.86 Å, order 0.25"], "charge_on_the_first_reactants_atoms_e": 0.37}]}], "rates": {"°C": [100, 200, 300, 400], "log10_rate_constant_cm3_per_molecule_and_s": {"ωB97M-V": [-21.2, -19.9, -19.1, -18.5], "PW6B95-D3(BJ)": [-17.9, -17.3, -16.9, -16.6], "PBE0-D3(BJ)": [-17.0, -16.6, -16.3, -16.1], "r²SCAN-D4": [-17.3, -16.9, -16.6, -16.3], "range": [4.2, 3.3, 2.8, 2.4]}, "ωB97M-V_log10_chance_per_collision": [-11.6, -10.4, -9.6, -9.0], "ωB97M-V_limited_at_300_°C_by": "a saddle", "ωB97M-V_tunnelling_factor_at_the_highest_saddle": [1.2, 1.1, 1.1, 1.1]}, "doubts": ["A single product has to lose its energy in collisions, so at a reactor's low pressure the rate can be far lower, or the product may fall apart in another way."], "run_times": ["search over shapes, conformers and spins, with the learned potential OrbMol-v2, 2 runs (3 to 23 atoms): 10 to 240 s each on 4 vCPUs (AMD EPYC).", "ωB97X-D3(BJ) relaxations and vibrations, and single points in four functionals, in PySCF (23 atoms): 2,770 s on 8 vCPUs (Intel Xeon).", "ωB97X-D3(BJ) relaxations and vibrations, and single points in four functionals, in PySCF (3 atoms): 74 s on 4 vCPUs (AMD EPYC).", "search over shapes, conformers and spins, with the learned potential OrbMol-v2 (26 atoms): 153 s on 16 vCPUs (Intel Xeon).", "ωB97X-D3(BJ) relaxations and vibrations, and single points in four functionals, in PySCF (26 atoms): 6,426 s on 16 vCPUs (Intel Xeon).", "search for a reaction's path, with the learned potential OrbMol-v2, 2 runs (26 atoms): 1,100 to 1,140 s each on 16 vCPUs (Intel Xeon).", "ωB97X-D3(BJ) saddle search and vibrations, and single points in four functionals, in PySCF (26 atoms): 3,726 s on 16 vCPUs (AMD EPYC).", "ωB97X-D3(BJ) relaxation of a complex, its vibrations, and single points in four functionals, in PySCF (26 atoms): 4,513 s on 16 vCPUs (AMD EPYC)."]}